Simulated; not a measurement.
{"series": "Thermal ALD on MnP-type RhSi(011) with Si3H8", "what_changes": "the metal's precursor", "about": "These values are gathered from the members' own records, and the series may have further members that aren't given here. A pair of members is compared in the methods that have both. The methods disagree on it if two put it in opposite orders, each by more than any stated margin, and it's otherwise too close to tell if one is within that margin. Signs are counted likewise. A percentage is null where the mean size is within the margin. Agreement between methods doesn't show that they're right.", "quantities": [{"quantity": "the lowest temperature at which the film grows, limited or not, in K"}, {"quantity": "the lowest temperature at which the precursor by itself goes on depositing its metal, or a carbide, nitride, oxide or phosphide of it, in K", "methods_and_checks": ["Our own mean-field simulations of thermal ALD on one face of the film, every 25 °C from 50 to 650 °C, with rate constants from plane-wave DFT: rev-vdW-DF2's structures and vibrations, and each functional's single points. The model has only the film's own surface and buries free carbon only where a quantity says so, so it can miss the decomposition that ends a real window. It assumes that by-products never return, so that an uphill cycle can run, that a dose of Si or B limits itself, and that just one layer of a compound film can react in a cycle, and mixes freely. It also assumes that H and a co-reactant's own species don't crowd the precursor's, though in DFT's layers they do. Many windows rest on that, so a note gives rev-vdW-DF2's value with shared crowding where it differs. Each cycle has its own list of steps, whose choice can change a carbon-bearing precursor's growth hundreds of times, and decide whether there is any. A full layer can jam, since a step's products need their whole size in it, which can give a false lack of growth. Growth counts as the film's where it's near its composition, the precursor doesn't go on depositing with its residues, and no one foreign solid stays favoured, with over one atom a nm² of its foreign elements on the face, through all the doses (in unlimited growth, the precursor's) of the last cycle, or of most of the last ones where they swing. One usually is after some dose, so a real film may be impure. Growth doesn't count as self-limited where a longer dose of the precursor, or of a co-reactant with Al or Zn, was found to raise the deposit steeply, to several layers. All four functionals put every checked deposition from a halide, a carbonyl or RuO4 too far uphill, by about half of its enthalpy's mean size, so a lack of growth, or etching, may be false even where they agree. This model missed our pass mark against published processes (70% of each outcome right, and temperatures within 50 K, better than guessing their median and 75% in order). So did an earlier version, whose cases guided its changes. It ran at its own doses, on flat faces, and is fitted to no case, but wasn't built blind to any. Growth counted, self-limited or not, at any temperature that the paper tried, unless one foreign solid stayed favoured. The figures are rev-vdW-DF2's. Its new cases are too few for a pass. Of 6 processes that grew the metal, it grew it in 3, but all of those are just old cases with one more dose. In 6 that grew an oxide or a nitride, it grew no metal, but nothing else either. For 7 precursors, its temperatures of decomposition were a mean 219 K from the published ones (42% of the absolute temperature; +162 K with its sign), or 120 K (23%; +40 K) if their carbon can become graphite, against 85 K for guessing their median. Many of the published ones are only upper bounds, and one is disputed. On the old cases, which are no test of the changes, it grew the metal in 19 of the 24 that did (RPBE in 4, and rev-vdW-DF2 in 2 if every adsorbate crowds every other), and wrongly in 3 of the 11 that didn't. It was off by 78 K (16%; +58 K) in 18 lowest reported temperatures of growth, against 47 K for guessing, and by 267 K (50%; +255 K) in 8 of decomposition, or 126 K (24%; +37 K) with graphite, against 86 K. Temperatures outside 50 to 650 °C count as those ends, and without graphite 9 of the 15 precursors didn't decompose below 650 °C. Most of the processes that grew the metal burn the ligands of Ru, Rh or Ir, and none confirms the model's growth from a chloride, or of a silicide or an aluminide. The model also missed our pass mark on published processes for Co, Cu, Ni, Pt, W and four nitrides, with no silicide or aluminide among them. They were listed beforehand, but the model was then changed after runs on closely related cycles, and a few weren't calculated. In rev-vdW-DF2 it grew the metal in 13 of 15 that did (7 if every adsorbate crowds every other, and 4 in RPBE), though two of those were only a Cu precursor's own decomposition. The count stayed at 13 until more of nitrogen's steps were added, which made it 14, but that came after these results had been seen, so the gain is no test. It grew the metal in just 2 of 12 more that had been set aside as poorer tests. It grew a conducting nitride in 2 of 10 that did, and only from 450 °C. Of 28 that gave an oxide, another nitride or nothing, it wrongly grew the conductor in 11 (4 with that crowding), and nothing in 14. With O₂ or O₃ as the only co-reactant, all 12 processes of Co, Cu, Ni and W really gave oxides, but it gave the metal in 7. It was off by a mean 122 K (23% of the absolute temperature; +89 K with its sign) in 11 lowest reported temperatures of growth, most of all on the nitrides, against 79 K for guessing their median. In 11 temperatures of decomposition, many only bounds and none on Cu or Ni, it was off by 264 K (51%; +264 K), or 135 K (26%; +84 K) with graphite, against 66 K. Those figures count as 650 °C the 2 that didn't grow below that, and the 7 that didn't decompose (1 with graphite)."], "members": [{"member": "Rh(C2H4)2Cp", "note": "No temperature can be given in rev-vdW-DF2, r²SCAN+rVV10, optB88-vdW and RPBE. The precursor's carbon has no sink in the model's main runs, so any that stays shuts the face, and limits the growth by assumption. A lack of deposition by the precursor alone, or a window's upper end, is therefore no sign that it's stable. In the other limit, if its carbon can also become graphite with no barrier, which may be too easy, the precursor alone first goes on depositing at 600 °C in rev-vdW-DF2."}, {"member": "Rh(CH2CHCH2)(CO)2", "note": "Any metal from the precursor by itself grows at this compound face's rates, though it would soon cover the face, so such growth may be false. The precursor's carbon has no sink in the model's main runs, so any that stays shuts the face, and limits the growth by assumption. A lack of deposition by the precursor alone, or a window's upper end, is therefore no sign that it's stable. In the other limit, if its carbon can also become graphite with no barrier, which may be too easy, the precursor alone first goes on depositing at 300 °C in rev-vdW-DF2.", "rev-vdW-DF2": 573.0, "r²SCAN+rVV10": 598.0, "optB88-vdW": 598.0, "RPBE": 498.0}, {"member": "Rh(CH2CHCH2)3", "note": "With shared crowding, 598 K. Any metal from the precursor by itself grows at this compound face's rates, though it would soon cover the face, so such growth may be false. As the precursor lands, a ligand already lets go of much of its hold on the metal, so its binding includes that, and its first barriers aren't those of the whole molecule. Whether a search finds such a form is partly chance, and can make similar precursors' binding differ by over 2 eV. The precursor's carbon has no sink in the model's main runs, so any that stays shuts the face, and limits the growth by assumption. A lack of deposition by the precursor alone, or a window's upper end, is therefore no sign that it's stable. In the other limit, if its carbon can also become graphite with no barrier, which may be too easy, the precursor alone first goes on depositing at 300 °C in rev-vdW-DF2.", "rev-vdW-DF2": 573.0, "r²SCAN+rVV10": 623.0, "optB88-vdW": 623.0, "RPBE": 598.0}, {"member": "Rh(Me-amd)(CO)2", "note": "Any metal from the precursor by itself grows at this compound face's rates, though it would soon cover the face, so such growth may be false. As the precursor lands, a ligand already lets go of much of its hold on the metal, so its binding includes that, and its first barriers aren't those of the whole molecule. Whether a search finds such a form is partly chance, and can make similar precursors' binding differ by over 2 eV. The precursor's carbon has no sink in the model's main runs, so any that stays shuts the face, and limits the growth by assumption. A lack of deposition by the precursor alone, or a window's upper end, is therefore no sign that it's stable.", "r²SCAN+rVV10": 473.0, "optB88-vdW": 423.0, "RPBE": 473.0}, {"member": "Rh(acac)(CO)2", "note": "No temperature can be given in r²SCAN+rVV10. Any metal from the precursor by itself grows at this compound face's rates, though it would soon cover the face, so such growth may be false. As the precursor lands, a ligand already lets go of much of its hold on the metal, so its binding includes that, and its first barriers aren't those of the whole molecule. Whether a search finds such a form is partly chance, and can make similar precursors' binding differ by over 2 eV. The precursor's carbon has no sink in the model's main runs, so any that stays shuts the face, and limits the growth by assumption. A lack of deposition by the precursor alone, or a window's upper end, is therefore no sign that it's stable. In the other limit, if its carbon can also become graphite with no barrier, which may be too easy, the precursor alone first goes on depositing at 575 °C in rev-vdW-DF2. Near or below the simulated amounts of O*, DFT's layers rebuild the face or react, so their saturation is unsure, and a real face may go on reacting.", "rev-vdW-DF2": 848.0, "optB88-vdW": 898.0, "RPBE": 823.0}, {"member": "Rh(acac)3", "note": "No temperature can be given in r²SCAN+rVV10 and RPBE. With shared crowding, 748 K. Any metal from the precursor by itself grows at this compound face's rates, though it would soon cover the face, so such growth may be false. The precursor's carbon has no sink in the model's main runs, so any that stays shuts the face, and limits the growth by assumption. A lack of deposition by the precursor alone, or a window's upper end, is therefore no sign that it's stable.", "rev-vdW-DF2": 673.0, "optB88-vdW": 923.0}, {"member": "RhCl3", "note": "Any metal from the precursor by itself grows at this compound face's rates, though it would soon cover the face, so such growth may be false. In rev-vdW-DF2, if it is as volatile as RhI3, RhCl3's dose is over 10,000 times its vapour pressure at 50 to 575 °C, so it would probably just condense there. The model doesn't let it, so any growth there may be false. Near or below the simulated amounts of Cl*, DFT's layers rebuild the face or react, so their saturation is unsure, and a real face may go on reacting.", "rev-vdW-DF2": 423.0, "r²SCAN+rVV10": 498.0, "optB88-vdW": 423.0, "RPBE": 348.0}, {"member": "RhCp(CO)2", "note": "No temperature can be given in rev-vdW-DF2, r²SCAN+rVV10, optB88-vdW and RPBE. The precursor's carbon has no sink in the model's main runs, so any that stays shuts the face, and limits the growth by assumption. A lack of deposition by the precursor alone, or a window's upper end, is therefore no sign that it's stable. In the other limit, if its carbon can also become graphite with no barrier, which may be too easy, the precursor alone first goes on depositing at 625 °C in rev-vdW-DF2."}, {"member": "RhF6", "note": "None up to 923 K in rev-vdW-DF2, r²SCAN+rVV10, optB88-vdW and RPBE. Near or below the simulated amounts of F*, DFT's layers rebuild the face or react, so their saturation is unsure, and a real face may go on reacting."}, {"member": "RhH(PF3)4", "note": "None up to 923 K in RPBE. Any metal from the precursor by itself grows at this compound face's rates, though it would soon cover the face, so such growth may be false.", "rev-vdW-DF2": 848.0, "r²SCAN+rVV10": 848.0, "optB88-vdW": 773.0}, {"member": "[RhCl(CO)2]2", "note": "Any metal from the precursor by itself grows at this compound face's rates, though it would soon cover the face, so such growth may be false. The precursor's carbon has no sink in the model's main runs, so any that stays shuts the face, and limits the growth by assumption. A lack of deposition by the precursor alone, or a window's upper end, is therefore no sign that it's stable. In the other limit, if its carbon can also become graphite with no barrier, which may be too easy, the precursor alone first goes on depositing at 325 °C in rev-vdW-DF2. RhCl3 (which is assumed to be as volatile as RhI3) leaves as fast as its vapour pressure in the model allows at 550 to 625 °C in r²SCAN+rVV10. That rate is an upper bound, and the pressure can be several powers of ten off, so any etching, onset or end of growth there is unsure. Near or below the simulated amounts of Cl*, DFT's layers rebuild the face or react, so their saturation is unsure, and a real face may go on reacting.", "rev-vdW-DF2": 598.0, "r²SCAN+rVV10": 648.0, "optB88-vdW": 623.0, "RPBE": 648.0}, {"member": "[RhCl(PF3)2]2", "note": "Any metal from the precursor by itself grows at this compound face's rates, though it would soon cover the face, so such growth may be false. Near or below the simulated amounts of Cl*, DFT's layers rebuild the face or react, so their saturation is unsure, and a real face may go on reacting.", "rev-vdW-DF2": 648.0, "r²SCAN+rVV10": 723.0, "optB88-vdW": 673.0, "RPBE": 748.0}]}, {"quantity": "the lowest temperature at which one dose of the precursor by itself leaves a C atom a nm² in broken ligands, in K", "methods_and_checks": ["Our own mean-field simulations of thermal ALD on one face of the film, every 25 °C from 50 to 650 °C, with rate constants from plane-wave DFT: rev-vdW-DF2's structures and vibrations, and each functional's single points. The model has only the film's own surface and buries free carbon only where a quantity says so, so it can miss the decomposition that ends a real window. It assumes that by-products never return, so that an uphill cycle can run, that a dose of Si or B limits itself, and that just one layer of a compound film can react in a cycle, and mixes freely. It also assumes that H and a co-reactant's own species don't crowd the precursor's, though in DFT's layers they do. Many windows rest on that, so a note gives rev-vdW-DF2's value with shared crowding where it differs. Each cycle has its own list of steps, whose choice can change a carbon-bearing precursor's growth hundreds of times, and decide whether there is any. A full layer can jam, since a step's products need their whole size in it, which can give a false lack of growth. Growth counts as the film's where it's near its composition, the precursor doesn't go on depositing with its residues, and no one foreign solid stays favoured, with over one atom a nm² of its foreign elements on the face, through all the doses (in unlimited growth, the precursor's) of the last cycle, or of most of the last ones where they swing. One usually is after some dose, so a real film may be impure. Growth doesn't count as self-limited where a longer dose of the precursor, or of a co-reactant with Al or Zn, was found to raise the deposit steeply, to several layers. All four functionals put every checked deposition from a halide, a carbonyl or RuO4 too far uphill, by about half of its enthalpy's mean size, so a lack of growth, or etching, may be false even where they agree. This model missed our pass mark against published processes (70% of each outcome right, and temperatures within 50 K, better than guessing their median and 75% in order). So did an earlier version, whose cases guided its changes. It ran at its own doses, on flat faces, and is fitted to no case, but wasn't built blind to any. Growth counted, self-limited or not, at any temperature that the paper tried, unless one foreign solid stayed favoured. The figures are rev-vdW-DF2's. Its new cases are too few for a pass. Of 6 processes that grew the metal, it grew it in 3, but all of those are just old cases with one more dose. In 6 that grew an oxide or a nitride, it grew no metal, but nothing else either. For 7 precursors, its temperatures of decomposition were a mean 219 K from the published ones (42% of the absolute temperature; +162 K with its sign), or 120 K (23%; +40 K) if their carbon can become graphite, against 85 K for guessing their median. Many of the published ones are only upper bounds, and one is disputed. On the old cases, which are no test of the changes, it grew the metal in 19 of the 24 that did (RPBE in 4, and rev-vdW-DF2 in 2 if every adsorbate crowds every other), and wrongly in 3 of the 11 that didn't. It was off by 78 K (16%; +58 K) in 18 lowest reported temperatures of growth, against 47 K for guessing, and by 267 K (50%; +255 K) in 8 of decomposition, or 126 K (24%; +37 K) with graphite, against 86 K. Temperatures outside 50 to 650 °C count as those ends, and without graphite 9 of the 15 precursors didn't decompose below 650 °C. Most of the processes that grew the metal burn the ligands of Ru, Rh or Ir, and none confirms the model's growth from a chloride, or of a silicide or an aluminide. The model also missed our pass mark on published processes for Co, Cu, Ni, Pt, W and four nitrides, with no silicide or aluminide among them. They were listed beforehand, but the model was then changed after runs on closely related cycles, and a few weren't calculated. In rev-vdW-DF2 it grew the metal in 13 of 15 that did (7 if every adsorbate crowds every other, and 4 in RPBE), though two of those were only a Cu precursor's own decomposition. The count stayed at 13 until more of nitrogen's steps were added, which made it 14, but that came after these results had been seen, so the gain is no test. It grew the metal in just 2 of 12 more that had been set aside as poorer tests. It grew a conducting nitride in 2 of 10 that did, and only from 450 °C. Of 28 that gave an oxide, another nitride or nothing, it wrongly grew the conductor in 11 (4 with that crowding), and nothing in 14. With O₂ or O₃ as the only co-reactant, all 12 processes of Co, Cu, Ni and W really gave oxides, but it gave the metal in 7. It was off by a mean 122 K (23% of the absolute temperature; +89 K with its sign) in 11 lowest reported temperatures of growth, most of all on the nitrides, against 79 K for guessing their median. In 11 temperatures of decomposition, many only bounds and none on Cu or Ni, it was off by 264 K (51%; +264 K), or 135 K (26%; +84 K) with graphite, against 66 K. Those figures count as 650 °C the 2 that didn't grow below that, and the 7 that didn't decompose (1 with graphite)."], "members": [{"member": "Rh(C2H4)2Cp", "note": "None up to 923 K in RPBE. Perhaps lower in rev-vdW-DF2 and r²SCAN+rVV10. The precursor's carbon has no sink in the model's main runs, so any that stays shuts the face, and limits the growth by assumption. A lack of deposition by the precursor alone, or a window's upper end, is therefore no sign that it's stable. In the other limit, if its carbon can also become graphite with no barrier, which may be too easy, the precursor alone first goes on depositing at 600 °C in rev-vdW-DF2.", "rev-vdW-DF2": 323.0, "r²SCAN+rVV10": 323.0, "optB88-vdW": 573.0}, {"member": "Rh(CH2CHCH2)(CO)2", "note": "Perhaps lower in optB88-vdW. With shared crowding, 498 K. Any metal from the precursor by itself grows at this compound face's rates, though it would soon cover the face, so such growth may be false. The precursor's carbon has no sink in the model's main runs, so any that stays shuts the face, and limits the growth by assumption. A lack of deposition by the precursor alone, or a window's upper end, is therefore no sign that it's stable. In the other limit, if its carbon can also become graphite with no barrier, which may be too easy, the precursor alone first goes on depositing at 300 °C in rev-vdW-DF2.", "rev-vdW-DF2": 348.0, "optB88-vdW": 323.0}, {"member": "Rh(CH2CHCH2)3", "note": "Perhaps lower in rev-vdW-DF2, r²SCAN+rVV10 and optB88-vdW. Any metal from the precursor by itself grows at this compound face's rates, though it would soon cover the face, so such growth may be false. As the precursor lands, a ligand already lets go of much of its hold on the metal, so its binding includes that, and its first barriers aren't those of the whole molecule. Whether a search finds such a form is partly chance, and can make similar precursors' binding differ by over 2 eV. The precursor's carbon has no sink in the model's main runs, so any that stays shuts the face, and limits the growth by assumption. A lack of deposition by the precursor alone, or a window's upper end, is therefore no sign that it's stable. In the other limit, if its carbon can also become graphite with no barrier, which may be too easy, the precursor alone first goes on depositing at 300 °C in rev-vdW-DF2.", "rev-vdW-DF2": 323.0, "r²SCAN+rVV10": 323.0, "optB88-vdW": 323.0, "RPBE": 398.0}, {"member": "Rh(Me-amd)(CO)2", "note": "Perhaps lower in rev-vdW-DF2, r²SCAN+rVV10, optB88-vdW and RPBE. With shared crowding, 423 K. Any metal from the precursor by itself grows at this compound face's rates, though it would soon cover the face, so such growth may be false. As the precursor lands, a ligand already lets go of much of its hold on the metal, so its binding includes that, and its first barriers aren't those of the whole molecule. Whether a search finds such a form is partly chance, and can make similar precursors' binding differ by over 2 eV. The precursor's carbon has no sink in the model's main runs, so any that stays shuts the face, and limits the growth by assumption. A lack of deposition by the precursor alone, or a window's upper end, is therefore no sign that it's stable.", "rev-vdW-DF2": 323.0, "r²SCAN+rVV10": 323.0, "optB88-vdW": 323.0, "RPBE": 323.0}, {"member": "Rh(acac)(CO)2", "note": "Perhaps lower in rev-vdW-DF2, r²SCAN+rVV10, optB88-vdW and RPBE. Any metal from the precursor by itself grows at this compound face's rates, though it would soon cover the face, so such growth may be false. As the precursor lands, a ligand already lets go of much of its hold on the metal, so its binding includes that, and its first barriers aren't those of the whole molecule. Whether a search finds such a form is partly chance, and can make similar precursors' binding differ by over 2 eV. The precursor's carbon has no sink in the model's main runs, so any that stays shuts the face, and limits the growth by assumption. A lack of deposition by the precursor alone, or a window's upper end, is therefore no sign that it's stable. In the other limit, if its carbon can also become graphite with no barrier, which may be too easy, the precursor alone first goes on depositing at 575 °C in rev-vdW-DF2. Near or below the simulated amounts of O*, DFT's layers rebuild the face or react, so their saturation is unsure, and a real face may go on reacting.", "rev-vdW-DF2": 323.0, "r²SCAN+rVV10": 323.0, "optB88-vdW": 323.0, "RPBE": 323.0}, {"member": "Rh(acac)3", "note": "None up to 923 K in RPBE. Perhaps lower in rev-vdW-DF2, r²SCAN+rVV10 and optB88-vdW. Any metal from the precursor by itself grows at this compound face's rates, though it would soon cover the face, so such growth may be false. The precursor's carbon has no sink in the model's main runs, so any that stays shuts the face, and limits the growth by assumption. A lack of deposition by the precursor alone, or a window's upper end, is therefore no sign that it's stable.", "rev-vdW-DF2": 323.0, "r²SCAN+rVV10": 323.0, "optB88-vdW": 323.0}, {"member": "RhCp(CO)2", "note": "Perhaps lower in rev-vdW-DF2, r²SCAN+rVV10 and optB88-vdW. With shared crowding, 548 K. The precursor's carbon has no sink in the model's main runs, so any that stays shuts the face, and limits the growth by assumption. A lack of deposition by the precursor alone, or a window's upper end, is therefore no sign that it's stable. In the other limit, if its carbon can also become graphite with no barrier, which may be too easy, the precursor alone first goes on depositing at 625 °C in rev-vdW-DF2.", "rev-vdW-DF2": 323.0, "r²SCAN+rVV10": 323.0, "optB88-vdW": 323.0, "RPBE": 748.0}, {"member": "[RhCl(CO)2]2", "note": "None up to 923 K in rev-vdW-DF2, r²SCAN+rVV10, optB88-vdW and RPBE. Any metal from the precursor by itself grows at this compound face's rates, though it would soon cover the face, so such growth may be false. The precursor's carbon has no sink in the model's main runs, so any that stays shuts the face, and limits the growth by assumption. A lack of deposition by the precursor alone, or a window's upper end, is therefore no sign that it's stable. In the other limit, if its carbon can also become graphite with no barrier, which may be too easy, the precursor alone first goes on depositing at 325 °C in rev-vdW-DF2. RhCl3 (which is assumed to be as volatile as RhI3) leaves as fast as its vapour pressure in the model allows at 550 to 625 °C in r²SCAN+rVV10. That rate is an upper bound, and the pressure can be several powers of ten off, so any etching, onset or end of growth there is unsure. Near or below the simulated amounts of Cl*, DFT's layers rebuild the face or react, so their saturation is unsure, and a real face may go on reacting."}]}, {"quantity": "the lowest temperature at which the precursor by itself goes on depositing if its carbon can also become graphite with no barrier, in K", "methods_and_checks": ["Our own mean-field simulations of thermal ALD on one face of the film, every 25 °C from 50 to 650 °C, with rate constants from plane-wave DFT: rev-vdW-DF2's structures and vibrations, and each functional's single points. The model has only the film's own surface and buries free carbon only where a quantity says so, so it can miss the decomposition that ends a real window. It assumes that by-products never return, so that an uphill cycle can run, that a dose of Si or B limits itself, and that just one layer of a compound film can react in a cycle, and mixes freely. It also assumes that H and a co-reactant's own species don't crowd the precursor's, though in DFT's layers they do. Many windows rest on that, so a note gives rev-vdW-DF2's value with shared crowding where it differs. Each cycle has its own list of steps, whose choice can change a carbon-bearing precursor's growth hundreds of times, and decide whether there is any. A full layer can jam, since a step's products need their whole size in it, which can give a false lack of growth. Growth counts as the film's where it's near its composition, the precursor doesn't go on depositing with its residues, and no one foreign solid stays favoured, with over one atom a nm² of its foreign elements on the face, through all the doses (in unlimited growth, the precursor's) of the last cycle, or of most of the last ones where they swing. One usually is after some dose, so a real film may be impure. Growth doesn't count as self-limited where a longer dose of the precursor, or of a co-reactant with Al or Zn, was found to raise the deposit steeply, to several layers. All four functionals put every checked deposition from a halide, a carbonyl or RuO4 too far uphill, by about half of its enthalpy's mean size, so a lack of growth, or etching, may be false even where they agree. This model missed our pass mark against published processes (70% of each outcome right, and temperatures within 50 K, better than guessing their median and 75% in order). So did an earlier version, whose cases guided its changes. It ran at its own doses, on flat faces, and is fitted to no case, but wasn't built blind to any. Growth counted, self-limited or not, at any temperature that the paper tried, unless one foreign solid stayed favoured. The figures are rev-vdW-DF2's. Its new cases are too few for a pass. Of 6 processes that grew the metal, it grew it in 3, but all of those are just old cases with one more dose. In 6 that grew an oxide or a nitride, it grew no metal, but nothing else either. For 7 precursors, its temperatures of decomposition were a mean 219 K from the published ones (42% of the absolute temperature; +162 K with its sign), or 120 K (23%; +40 K) if their carbon can become graphite, against 85 K for guessing their median. Many of the published ones are only upper bounds, and one is disputed. On the old cases, which are no test of the changes, it grew the metal in 19 of the 24 that did (RPBE in 4, and rev-vdW-DF2 in 2 if every adsorbate crowds every other), and wrongly in 3 of the 11 that didn't. It was off by 78 K (16%; +58 K) in 18 lowest reported temperatures of growth, against 47 K for guessing, and by 267 K (50%; +255 K) in 8 of decomposition, or 126 K (24%; +37 K) with graphite, against 86 K. Temperatures outside 50 to 650 °C count as those ends, and without graphite 9 of the 15 precursors didn't decompose below 650 °C. Most of the processes that grew the metal burn the ligands of Ru, Rh or Ir, and none confirms the model's growth from a chloride, or of a silicide or an aluminide. The model also missed our pass mark on published processes for Co, Cu, Ni, Pt, W and four nitrides, with no silicide or aluminide among them. They were listed beforehand, but the model was then changed after runs on closely related cycles, and a few weren't calculated. In rev-vdW-DF2 it grew the metal in 13 of 15 that did (7 if every adsorbate crowds every other, and 4 in RPBE), though two of those were only a Cu precursor's own decomposition. The count stayed at 13 until more of nitrogen's steps were added, which made it 14, but that came after these results had been seen, so the gain is no test. It grew the metal in just 2 of 12 more that had been set aside as poorer tests. It grew a conducting nitride in 2 of 10 that did, and only from 450 °C. Of 28 that gave an oxide, another nitride or nothing, it wrongly grew the conductor in 11 (4 with that crowding), and nothing in 14. With O₂ or O₃ as the only co-reactant, all 12 processes of Co, Cu, Ni and W really gave oxides, but it gave the metal in 7. It was off by a mean 122 K (23% of the absolute temperature; +89 K with its sign) in 11 lowest reported temperatures of growth, most of all on the nitrides, against 79 K for guessing their median. In 11 temperatures of decomposition, many only bounds and none on Cu or Ni, it was off by 264 K (51%; +264 K), or 135 K (26%; +84 K) with graphite, against 66 K. Those figures count as 650 °C the 2 that didn't grow below that, and the 7 that didn't decompose (1 with graphite)."], "members": [{"member": "Rh(C2H4)2Cp", "note": "No temperature can be given in RPBE. The precursor's carbon has no sink in the model's main runs, so any that stays shuts the face, and limits the growth by assumption. A lack of deposition by the precursor alone, or a window's upper end, is therefore no sign that it's stable. In the other limit, if its carbon can also become graphite with no barrier, which may be too easy, the precursor alone first goes on depositing at 600 °C in rev-vdW-DF2.", "rev-vdW-DF2": 873.0, "r²SCAN+rVV10": 923.0, "optB88-vdW": 873.0}, {"member": "Rh(CH2CHCH2)(CO)2", "note": "Any metal from the precursor by itself grows at this compound face's rates, though it would soon cover the face, so such growth may be false. The precursor's carbon has no sink in the model's main runs, so any that stays shuts the face, and limits the growth by assumption. A lack of deposition by the precursor alone, or a window's upper end, is therefore no sign that it's stable. In the other limit, if its carbon can also become graphite with no barrier, which may be too easy, the precursor alone first goes on depositing at 300 °C in rev-vdW-DF2.", "rev-vdW-DF2": 573.0, "r²SCAN+rVV10": 598.0, "optB88-vdW": 598.0, "RPBE": 498.0}, {"member": "Rh(CH2CHCH2)3", "note": "With shared crowding, 598 K. Any metal from the precursor by itself grows at this compound face's rates, though it would soon cover the face, so such growth may be false. As the precursor lands, a ligand already lets go of much of its hold on the metal, so its binding includes that, and its first barriers aren't those of the whole molecule. Whether a search finds such a form is partly chance, and can make similar precursors' binding differ by over 2 eV. The precursor's carbon has no sink in the model's main runs, so any that stays shuts the face, and limits the growth by assumption. A lack of deposition by the precursor alone, or a window's upper end, is therefore no sign that it's stable. In the other limit, if its carbon can also become graphite with no barrier, which may be too easy, the precursor alone first goes on depositing at 300 °C in rev-vdW-DF2.", "rev-vdW-DF2": 573.0, "r²SCAN+rVV10": 623.0, "optB88-vdW": 598.0, "RPBE": 573.0}, {"member": "Rh(Me-amd)(CO)2", "note": "Any metal from the precursor by itself grows at this compound face's rates, though it would soon cover the face, so such growth may be false. As the precursor lands, a ligand already lets go of much of its hold on the metal, so its binding includes that, and its first barriers aren't those of the whole molecule. Whether a search finds such a form is partly chance, and can make similar precursors' binding differ by over 2 eV. The precursor's carbon has no sink in the model's main runs, so any that stays shuts the face, and limits the growth by assumption. A lack of deposition by the precursor alone, or a window's upper end, is therefore no sign that it's stable.", "r²SCAN+rVV10": 473.0, "optB88-vdW": 423.0, "RPBE": 473.0}, {"member": "Rh(acac)(CO)2", "note": "No temperature can be given in r²SCAN+rVV10 and optB88-vdW. With shared crowding, 748 K. Any metal from the precursor by itself grows at this compound face's rates, though it would soon cover the face, so such growth may be false. As the precursor lands, a ligand already lets go of much of its hold on the metal, so its binding includes that, and its first barriers aren't those of the whole molecule. Whether a search finds such a form is partly chance, and can make similar precursors' binding differ by over 2 eV. The precursor's carbon has no sink in the model's main runs, so any that stays shuts the face, and limits the growth by assumption. A lack of deposition by the precursor alone, or a window's upper end, is therefore no sign that it's stable. In the other limit, if its carbon can also become graphite with no barrier, which may be too easy, the precursor alone first goes on depositing at 575 °C in rev-vdW-DF2. Near or below the simulated amounts of O*, DFT's layers rebuild the face or react, so their saturation is unsure, and a real face may go on reacting.", "rev-vdW-DF2": 848.0, "RPBE": 773.0}, {"member": "Rh(acac)3", "note": "No temperature can be given in RPBE. Any metal from the precursor by itself grows at this compound face's rates, though it would soon cover the face, so such growth may be false. The precursor's carbon has no sink in the model's main runs, so any that stays shuts the face, and limits the growth by assumption. A lack of deposition by the precursor alone, or a window's upper end, is therefore no sign that it's stable.", "rev-vdW-DF2": 648.0, "r²SCAN+rVV10": 923.0, "optB88-vdW": 923.0}, {"member": "RhCp(CO)2", "note": "The precursor's carbon has no sink in the model's main runs, so any that stays shuts the face, and limits the growth by assumption. A lack of deposition by the precursor alone, or a window's upper end, is therefore no sign that it's stable. In the other limit, if its carbon can also become graphite with no barrier, which may be too easy, the precursor alone first goes on depositing at 625 °C in rev-vdW-DF2.", "rev-vdW-DF2": 898.0, "r²SCAN+rVV10": 923.0, "optB88-vdW": 873.0, "RPBE": 898.0}, {"member": "[RhCl(CO)2]2", "note": "Any metal from the precursor by itself grows at this compound face's rates, though it would soon cover the face, so such growth may be false. The precursor's carbon has no sink in the model's main runs, so any that stays shuts the face, and limits the growth by assumption. A lack of deposition by the precursor alone, or a window's upper end, is therefore no sign that it's stable. In the other limit, if its carbon can also become graphite with no barrier, which may be too easy, the precursor alone first goes on depositing at 325 °C in rev-vdW-DF2. RhCl3 (which is assumed to be as volatile as RhI3) leaves as fast as its vapour pressure in the model allows at 550 to 625 °C in r²SCAN+rVV10. That rate is an upper bound, and the pressure can be several powers of ten off, so any etching, onset or end of growth there is unsure. Near or below the simulated amounts of Cl*, DFT's layers rebuild the face or react, so their saturation is unsure, and a real face may go on reacting.", "rev-vdW-DF2": 598.0, "r²SCAN+rVV10": 648.0, "optB88-vdW": 623.0, "RPBE": 648.0}]}, {"quantity": "the width of the film's window of self-limited growth up to 400 °C, in K (25 for each temperature in it)"}]}